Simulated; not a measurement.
{"property": "nucleation of a metal on a surface: a small cluster, flat against heaped", "metal": "Sn", "atoms": 2, "substrate": "TiN(111), with a full layer of NH in the places of the next N", "series": ["Sn clusters on TiN(111), with a full layer of NH in the places of the next N, by the number of atoms", "Clusters of 2 atoms on TiN(111), with a full layer of NH in the places of the next N, by the metal", "Clusters of 2 Sn atoms, by the substrate"], "slab": "The slab was cut from the bulk crystal, with 7 atomic layers, of which 4 are Ti. The lowest 3 are held at the bulk's places. A held layer of O covers its back. Its cell has 120 atoms. The full, ordered layer is an idealised ending.", "method": "Plane-wave PAW DFT, with a dipole correction, a 3×3 k-mesh and 0.15 eV of Gaussian smearing, from which the energies are extrapolated to none. r²SCAN+rVV10 (cutoff 570 eV) chose the structures. RPBE (510 eV) and PBEsol (510 eV) relaxed those again wherever they give a value, with no wider search. All are on r²SCAN+rVV10's lattice. In the DFT code each final energy had a search for lower electronic states with collinear spins, which doesn't try every magnetic order. There is no spin–orbit, zero-point or thermal term, and no vibrations were calculated. The free atom is in each method's lowest state, which needn't be the real atom's.", "search": "The learned potentials PET-MAD-S v1.6.0 and PET-OMat-S v1.0.0 (with D3) and a third one relaxed 406 random, grown and altered starts, some of them as deep as the lone adatom, and any that split or came within 4.3 Å of its periodic image was dropped. r²SCAN+rVV10 at 450 eV on a 2×2 k-mesh shifted off Γ began to relax 19 of their low structures, and went on with 7, of which 3 had the full settings. A potential also chose some of the relaxations' steps, but every structure here ends on DFT's own forces (at most 0.06 eV/Å, or 0.08 in the other relaxed methods).", "definitions": "A cluster is heaped if an atom sits on top of others, or stands over 1.2 Å above one and clearly further from the slab, so an upright one counts. Any other is called flat, and can be tilted, puckered or even three-dimensional. Either may be a saddle. One under which a bond of the slab has parted counts apart, as reacted. Reactions, alloying and defects weren't searched for. But for their difference, the energies are of the lower of flat and heaped, and a positive binding is a gain.", "known_errors": "This method missed our own marks against measurements. In r²SCAN+rVV10, dimers' binding on metals had a median error of 47% (0.09 eV; always guessing the measured median gives 34%), too strong in 6 of 14, with the right sign in 10 of 11 changes over 0.1 eV. Lone atoms' binding, nearly all on metals, had a median error of 26% (0.53 eV; always guessing the measured median gives 15%), too strong in 21 of 26, with the right sign in 48 of 62 changes over 0.1 eV. Whether the flat cluster of six is the lower gave the observed wetting in 50 of 59 pairs, and wrongly said 'wets' in 9 and 'does not wet' in 0, while guessing that metals alone are wetted gets 50. No nitride, silica or passivated face was among these. A search of twice the effort from another seed, on 25 random pairs of this sort, ended over 0.1 eV lower for 8 of 129 structures and as much higher for 1 (by at most 1.2 eV, or 11% of that one's binding against free atoms). It found 6 forms that the first hadn't, and missed 3. With a denser mesh (and a metal one layer thicker) or a wider sheet, the binding per atom of 12 clusters of four against free atoms moved by at most 0.09 eV (2%). Heaped less flat moved by at most 0.11 eV (10% of its mean size), but for one case whose new search missed the lowest heap, by 2.0 eV.", "doubts": ["Some of these results are doubtful; see the notes after them."], "energies_eV": {"heaped less flat, for the whole cluster (positive if flat is lower)": {"r²SCAN+rVV10": 0.58, "RPBE": 0.26, "PBEsol": 0.98}, "binding per atom, against lone adatoms": {"r²SCAN+rVV10": -0.27, "RPBE": -0.26, "PBEsol": -0.27}, "binding of the last atom, against a lone adatom": {"r²SCAN+rVV10": -0.55, "RPBE": -0.52, "PBEsol": -0.55}, "binding per atom, against free atoms": {"r²SCAN+rVV10": 2.19, "RPBE": 1.45, "PBEsol": 2.57}}, "agreement_on_the_sign": {"heaped less flat, for the whole cluster (positive if flat is lower)": "all 3 methods agree", "binding per atom, against lone adatoms": "all 3 methods agree"}, "structures_in_r²SCAN+rVV10": {"surface_cell_ang": [[10.35, 0.0], [-5.17, 8.96]], "flat": {"shape": "a line", "raised_atoms": 0, "distances_between_neighbours_ang": [3.34], "each_atom's_nearest_in_the_slab_ang": ["N 2.14, N 2.15, N 2.26", "N 2.14, N 2.15, N 2.26"], "heights_over_the_clean_slab's_highest_atom_but_H_ang": [1.6, 1.6], "largest_move_of_a_slab_atom_but_H_ang": 0.38, "bader_charge_e": 2.26, "atoms'_Hirshfeld_moments_muB": [0.0, 0.0], "moment_of_the_cell_muB": 0.0, "work_function_eV": 2.67, "binding_within_the_cluster_lifted_off_and_frozen_eV": 1.79, "binding_of_that_frozen_cluster_to_the_slab_eV": 2.59, "distance_to_its_periodic_image_ang": 7.6, "atoms_from_its_middle_ang": ["Sn 0.00 1.67 0.00", "Sn 0.00 -1.67 0.00"], "nearest_slab_atoms_ang": ["N 0.91 2.95 -1.45", "N 0.91 -2.95 -1.45", "N -1.60 1.49 -1.43", "N -1.60 -1.49 -1.43", "N 0.91 0.00 -1.22", "H 1.37 3.60 -0.80", "H 1.37 -3.60 -0.80", "H -2.39 1.42 -0.78", "H -2.39 -1.42 -0.78", "H 1.87 0.00 -0.86", "Ti -0.83 3.04 -2.69", "Ti -0.83 -3.04 -2.69", "Ti 1.83 1.54 -2.72", "Ti 1.83 -1.54 -2.72", "H -1.64 -4.48 -0.55", "H -1.64 4.48 -0.55", "Ti -0.85 0.00 -2.72"]}, "heaped": {"shape": "a line", "raised_atoms": 1, "distances_between_neighbours_ang": [2.82], "each_atom's_nearest_in_the_slab_ang": ["N 2.14, N 2.14, N 2.14", "H 4.14"], "heights_over_the_clean_slab's_highest_atom_but_H_ang": [1.49, 4.3], "largest_move_of_a_slab_atom_but_H_ang": 0.16, "bader_charge_e": 1.05, "atoms'_Hirshfeld_moments_muB": [0.3, 1.6], "moment_of_the_cell_muB": 2.0, "work_function_eV": 3.49, "binding_within_the_cluster_lifted_off_and_frozen_eV": 2.54, "binding_of_that_frozen_cluster_to_the_slab_eV": 1.25, "distance_to_its_periodic_image_ang": 10.3, "atoms_from_its_middle_ang": ["Sn -0.01 -0.09 -1.41", "Sn 0.01 0.09 1.41"], "nearest_slab_atoms_ang": ["N 0.83 -1.54 -2.74", "N -1.68 -0.09 -2.74", "N 0.83 1.36 -2.75", "H 1.20 2.01 -2.06", "H -2.44 -0.09 -2.06", "H 1.21 -2.20 -2.06", "Ti -0.90 1.45 -4.00", "Ti 1.77 -0.09 -3.99", "Ti -0.90 -1.64 -3.99"]}}, "lone_adatom": {"binding_against_the_free_atom_eV": {"r²SCAN+rVV10": 2.46, "RPBE": 1.71, "PBEsol": 2.85}, "in_r²SCAN+rVV10": {"each_atom's_nearest_in_the_slab_ang": ["N 2.17, N 2.17, N 2.17"], "heights_over_the_clean_slab's_highest_atom_but_H_ang": [1.52], "largest_move_of_a_slab_atom_but_H_ang": 0.15, "bader_charge_e": 1.15, "atoms'_Hirshfeld_moments_muB": [0.0], "moment_of_the_cell_muB": 0.0, "work_function_eV": 2.59}}, "free_atom's_unpaired_electrons": {"r²SCAN+rVV10": 2.0, "RPBE": 2.0, "PBEsol": 2.0}, "clean_slab_in_r²SCAN+rVV10": {"work_function_eV": 2.51}, "notes_on_the_results": {"doubts": ["The program questioned the state or energy of the free atom in PBEsol (fractionally_occupied_shell)."]}, "run_times": ["relaxations with a learned potential, and not DFT, 5 runs (121 to 122 atoms): 1 to 8 s each on one shared H100.", "search for a cluster's structures on the learned potential PET-MAD-S v1.6.0, 2 runs (121 to 122 atoms): 355 to 392 s each on 8 vCPUs (Intel Xeon).", "search for a cluster's structures on the learned potential PET-OMat-S v1.0.0, 2 runs (121 to 122 atoms): 445 to 447 s each on 8 vCPUs (AMD EPYC, Intel Xeon).", "r²SCAN+rVV10 points of a first look at a cluster, in the DFT code, 7 runs (121 to 122 atoms): 90 to 320 s each on 8 vCPUs (AMD EPYC 9755, Intel Xeon).", "r²SCAN+rVV10 points of a first look at a cluster (first steps chosen on PET-MAD-S v1.6.0, corrected to them), in the DFT code, 11 runs (121 to 122 atoms): 122 to 353 s each on 8 vCPUs (AMD EPYC 9755, Intel Xeon).", "r²SCAN+rVV10 points of a first look at a cluster (first steps chosen on PET-OMat-S v1.0.0, corrected to them), in the DFT code, 7 runs (121 to 122 atoms): 119 to 254 s each on 8 vCPUs (AMD EPYC 9755, Intel Xeon).", "r²SCAN+rVV10 points that relax a cluster (first steps chosen on PET-MAD-S v1.6.0, corrected to them), in the DFT code (122 atoms): 214 s on 8 vCPUs (AMD EPYC 9755).", "r²SCAN+rVV10 points that relax a cluster (first steps chosen on PET-OMat-S v1.0.0, corrected to them), in the DFT code (122 atoms): 257 s on 8 vCPUs (AMD EPYC 9755).", "r²SCAN+rVV10 points that relax a cluster, with the search for lower states (first steps chosen on PET-MAD-S v1.6.0, corrected to them), in the DFT code, 3 runs (122 atoms): 754 to 2,996 s each on 32 vCPUs (AMD EPYC 9755, Intel Xeon).", "search for a cluster's structures at the lone adatom's depth, on the learned potential PET-MAD-S v1.6.0 (122 atoms): 79 s on 16 vCPUs (Intel Xeon).", "search for a cluster's structures at the lone adatom's depth, on the learned potential PET-OMat-S v1.0.0 (122 atoms): 76 s on 16 vCPUs (Intel Xeon).", "RPBE points that relax a cluster, with the search for lower states (first steps chosen on PET-MAD-S v1.6.0, corrected to them), in the DFT code, 2 runs (122 atoms): 239 to 613 s each on 32 vCPUs (Intel Xeon).", "PBEsol points that relax a cluster, with the search for lower states (first steps chosen on PET-MAD-S v1.6.0, corrected to them), in the DFT code, 2 runs (122 atoms): 307 to 424 s each on 32 vCPUs (AMD EPYC 9755, Intel Xeon).", "r²SCAN+rVV10 single points of a cluster lifted off its slab, with the search for lower states, in the DFT code, 2 runs (2 atoms): 87 to 97 s each on 8 vCPUs (AMD EPYC 9755, Intel Xeon).", "r²SCAN+rVV10 relaxation of a clean slab (120 atoms): 692 s on 16 vCPUs (AMD EPYC).", "test of whether clusters break a slab's bonds, on the learned potential PET-MAD-S v1.6.0 (124 atoms): 212 s on 4 vCPUs (AMD EPYC).", "test of whether clusters break a slab's bonds, on the learned potential PET-OMat-S v1.0.0 (124 atoms): 222 s on 4 vCPUs (AMD EPYC).", "drawing of a cluster's random starts, 8 runs (121 to 124 atoms): 3 to 4 s each on 4 vCPUs (AMD EPYC).", "r²SCAN+rVV10 points that relax a cluster, with the search for lower states, in the DFT code, 2 runs (121 atoms): 564 to 1,058 s each on 32 vCPUs (AMD EPYC 9755, Intel Xeon).", "RPBE relaxation of a clean slab, 2 runs (120 atoms): 38 to 334 s each on 16 vCPUs (AMD EPYC).", "RPBE points that relax a cluster, with the search for lower states, in the DFT code, 2 runs (121 atoms): 211 to 516 s each on 32 vCPUs (AMD EPYC, AMD EPYC 9755).", "PBEsol relaxation of a clean slab, 2 runs (120 atoms): 32 to 488 s each on 16 vCPUs (AMD EPYC).", "PBEsol points that relax a cluster, with the search for lower states, in the DFT code, 2 runs (121 atoms): 199 to 219 s each on 32 vCPUs (AMD EPYC).", "r²SCAN+rVV10 points of a first look at a cluster, in the DFT code, 2 runs (121 atoms): 107 to 125 s each on 16 vCPUs (AMD EPYC).", "r²SCAN+rVV10 points of a first look at a cluster (first steps chosen on PET-MAD-S v1.6.0, corrected to them), in the DFT code, 2 runs (121 atoms): 219 to 397 s each on 16 vCPUs (Intel Xeon).", "r²SCAN+rVV10 points of a first look at a cluster (first steps chosen on PET-OMat-S v1.0.0, corrected to them), in the DFT code, 2 runs (121 atoms): 332 to 348 s each on 16 vCPUs (Intel Xeon).", "r²SCAN+rVV10 single point of a clean slab, with the search for lower states, in the DFT code (120 atoms): 628 s on 16 vCPUs (AMD EPYC).", "r²SCAN+rVV10 states of a free atom in the DFT code (1 atoms): 113 s on 8 vCPUs (AMD EPYC).", "RPBE single point of a clean slab, with the search for lower states, in the DFT code (120 atoms): 284 s on 16 vCPUs (AMD EPYC).", "RPBE states of a free atom in the DFT code (1 atoms): 86 s on 8 vCPUs (AMD EPYC).", "PBEsol single point of a clean slab, with the search for lower states, in the DFT code (120 atoms): 279 s on 16 vCPUs (AMD EPYC).", "PBEsol states of a free atom in the DFT code (1 atoms): 78 s on 8 vCPUs (AMD EPYC)."]}